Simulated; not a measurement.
{"series": "Ordered monolayers: R–NH₂ → RNH₂*; bare MgO(100); 4.55 molecules per nm²", "what_changes": "the tail", "about": "These values are gathered from the members' own records, and the series may have further members that aren't given here. A pair of members is compared in the methods that have both. The methods disagree on it if two put it in opposite orders, each by more than any stated margin, and it's otherwise too close to tell if one is within that margin. Signs are counted likewise. A percentage is null where the mean size is within the margin. Agreement between methods doesn't show that they're right.", "quantities": [{"quantity": "the energy of the equation, per molecule, in eV", "methods_and_checks": ["Plane-wave PAW DFT in VASP 6.6.1, at 0 K with no vibrations. rev-vdW-DF2 relaxed the structures, and r²SCAN+rVV10, optB88-vdW and BEEF-vdW are single points on those. These calculations missed our marks against measured monolayers, as their changes of work function are off by 69 to 87%, mostly too negative, and their energies are unchecked. A second, harder search of 55 random layers found a packing over 0.1 eV lower for 3 of them, by up to 0.3 eV (16%). It moved their changes of work function, which depend strongly on the packing, by about 0.14 eV (12%) on average, and by up to 1.6 eV."], "members": [{"member": "R = butyl", "rev-vdW-DF2": -0.87, "r²SCAN+rVV10": -0.95, "optB88-vdW": -1.07, "BEEF-vdW": -0.65}, {"member": "R = phenyl", "note": "Not every molecule has a bond to the face, going by distances.", "rev-vdW-DF2": -0.87, "r²SCAN+rVV10": -0.99, "optB88-vdW": -1.09, "BEEF-vdW": -0.56}, {"member": "R = octyl", "rev-vdW-DF2": -1.22, "r²SCAN+rVV10": -1.31, "optB88-vdW": -1.56, "BEEF-vdW": -0.92}, {"member": "R = dodecyl", "rev-vdW-DF2": -1.57, "r²SCAN+rVV10": -1.67, "optB88-vdW": -2.05, "BEEF-vdW": -1.16}, {"member": "R = octadecyl", "rev-vdW-DF2": -2.11, "r²SCAN+rVV10": -2.23, "optB88-vdW": -2.81, "BEEF-vdW": -1.58}], "agreement": {"margin": 0.1, "all methods": {"on_each_member's_sign": {"agree": 5, "disagree": 0}, "on_each_pair's_order": {"agree": 9, "disagree": 0, "too_close_to_tell": 1}}, "r²SCAN+rVV10 against rev-vdW-DF2": {"on_each_member's_sign": {"agree": 5, "disagree": 0}, "on_each_pair's_order": {"agree": 9, "disagree": 0, "too_close_to_tell": 1}, "mean_difference": -0.102, "mean_absolute_difference_as_percent_of_the_mean_size": 7.7, "mean_absolute_difference_in_changes_between_members_as_percent_of_their_mean_size": 3.5}, "optB88-vdW against rev-vdW-DF2": {"on_each_member's_sign": {"agree": 5, "disagree": 0}, "on_each_pair's_order": {"agree": 9, "disagree": 0, "too_close_to_tell": 1}, "mean_difference": -0.388, "mean_absolute_difference_as_percent_of_the_mean_size": 29.2, "mean_absolute_difference_in_changes_between_members_as_percent_of_their_mean_size": 39.6}, "BEEF-vdW against rev-vdW-DF2": {"on_each_member's_sign": {"agree": 5, "disagree": 0}, "on_each_pair's_order": {"agree": 9, "disagree": 0, "too_close_to_tell": 1}, "mean_difference": 0.354, "mean_absolute_difference_as_percent_of_the_mean_size": 26.7, "mean_absolute_difference_in_changes_between_members_as_percent_of_their_mean_size": 23.0}}}, {"quantity": "the change of work function, in eV", "methods_and_checks": ["Plane-wave PAW DFT in VASP 6.6.1, at 0 K with no vibrations. rev-vdW-DF2 relaxed the structures, and r²SCAN+rVV10, optB88-vdW and BEEF-vdW are single points on those. These calculations missed our marks against measured monolayers, as their changes of work function are off by 69 to 87%, mostly too negative, and their energies are unchecked. A second, harder search of 55 random layers found a packing over 0.1 eV lower for 3 of them, by up to 0.3 eV (16%). It moved their changes of work function, which depend strongly on the packing, by about 0.14 eV (12%) on average, and by up to 1.6 eV."], "members": [{"member": "R = butyl", "rev-vdW-DF2": -1.53, "r²SCAN+rVV10": -1.54, "optB88-vdW": -1.55, "BEEF-vdW": -1.52}, {"member": "R = phenyl", "note": "Not every molecule has a bond to the face, going by distances.", "rev-vdW-DF2": -0.47, "r²SCAN+rVV10": -0.46, "optB88-vdW": -0.48, "BEEF-vdW": -0.44}, {"member": "R = octyl", "rev-vdW-DF2": -1.53, "r²SCAN+rVV10": -1.53, "optB88-vdW": -1.54, "BEEF-vdW": -1.52}, {"member": "R = dodecyl", "rev-vdW-DF2": -1.49, "r²SCAN+rVV10": -1.49, "optB88-vdW": -1.51, "BEEF-vdW": -1.48}, {"member": "R = octadecyl", "rev-vdW-DF2": -1.51, "r²SCAN+rVV10": -1.52, "optB88-vdW": -1.53, "BEEF-vdW": -1.5}], "agreement": {"margin": 0.3, "all methods": {"on_each_member's_sign": {"agree": 5, "disagree": 0}, "on_each_pair's_order": {"agree": 4, "disagree": 0, "too_close_to_tell": 6}}, "r²SCAN+rVV10 against rev-vdW-DF2": {"on_each_member's_sign": {"agree": 5, "disagree": 0}, "on_each_pair's_order": {"agree": 4, "disagree": 0, "too_close_to_tell": 6}, "mean_difference": -0.002, "mean_absolute_difference_as_percent_of_the_mean_size": 0.5, "mean_absolute_difference_in_changes_between_members_as_percent_of_their_mean_size": 2.3}, "optB88-vdW against rev-vdW-DF2": {"on_each_member's_sign": {"agree": 5, "disagree": 0}, "on_each_pair's_order": {"agree": 4, "disagree": 0, "too_close_to_tell": 6}, "mean_difference": -0.016, "mean_absolute_difference_as_percent_of_the_mean_size": 1.2, "mean_absolute_difference_in_changes_between_members_as_percent_of_their_mean_size": 1.4}, "BEEF-vdW against rev-vdW-DF2": {"on_each_member's_sign": {"agree": 5, "disagree": 0}, "on_each_pair's_order": {"agree": 4, "disagree": 0, "too_close_to_tell": 6}, "mean_difference": 0.014, "mean_absolute_difference_as_percent_of_the_mean_size": 1.1, "mean_absolute_difference_in_changes_between_members_as_percent_of_their_mean_size": 1.9}}}]}